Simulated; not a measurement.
{"series": "Adsorption of BF3 on bixbyite In₂O₃(111)", "what_changes": "how the surface is ended", "about": "These values are gathered from the members' own records, and the series may have further members that aren't given here. A pair of members is compared in the methods that have both. The methods disagree on it if two put it in opposite orders, each by more than any stated margin, and it's otherwise too close to tell if one is within that margin. Signs are counted likewise. A percentage is null where the mean size is within the margin. Agreement between methods doesn't show that they're right.", "quantities": [{"quantity": "adsorption energy, in eV", "methods_and_checks": ["Plane-wave PAW DFT, with one adsorbate in a periodic slab's cell. A learned potential proposed the poses, r²SCAN+rVV10 relaxed the best, and the other functionals took its lowest structure, which they relaxed again on metals and left as it was elsewhere, so another form may be lower in them. Each value is for the lowest structure found in which the adsorbate stays whole, counted from the clean slab and the free adsorbate, and is negative for binding. A member that reacted in every start, or in effect in its lowest structure, is missing. Reactions weren't searched for and no barrier was calculated, so a member with no remark on a lower product may be only metastable too. Members can also differ in their cell, as each one's coverage shows, and unlike surfaces in their slab's thickness and in how fully they're ended."], "members": [{"member": "bare bixbyite In₂O₃(111)", "note": "0.6 per nm²; B bonded to the surface's O at 1.46 Å; its class is unchecked against measurements", "r²SCAN+rVV10": -2.08, "rev-vdW-DF2": -1.65, "RPBE-D3": -1.37, "HSE06-D3": -2.03, "ωB97M-V": -2.14}, {"member": "fluorinated bixbyite In₂O₃(111), with 3.4 bridging F per nm²", "note": "0.6 per nm²; B bonded to the surface's O at 1.45 Å; its class is unchecked against measurements", "r²SCAN+rVV10": -1.88, "rev-vdW-DF2": -1.39, "RPBE-D3": -0.99, "HSE06-D3": -1.69, "ωB97M-V": -1.84}, {"member": "hydroxylated bixbyite In₂O₃(111), with 3.4 bridging OH per nm²", "note": "0.6 per nm²; B bonded to the surface's O at 1.46 Å; its class is unchecked against measurements", "r²SCAN+rVV10": -2.23, "rev-vdW-DF2": -1.77, "RPBE-D3": -1.47, "HSE06-D3": -2.11, "ωB97M-V": -2.25}], "agreement": {"margin": 0.05, "all methods": {"on_each_member's_sign": {"agree": 3, "disagree": 0}, "on_each_pair's_order": {"agree": 3, "disagree": 0}}, "rev-vdW-DF2 against r²SCAN+rVV10": {"on_each_member's_sign": {"agree": 3, "disagree": 0}, "on_each_pair's_order": {"agree": 3, "disagree": 0}, "mean_difference": 0.46, "mean_absolute_difference_as_percent_of_the_mean_size": 22.3, "mean_absolute_difference_in_changes_between_members_as_percent_of_their_mean_size": 17.1}, "RPBE-D3 against r²SCAN+rVV10": {"on_each_member's_sign": {"agree": 3, "disagree": 0}, "on_each_pair's_order": {"agree": 3, "disagree": 0}, "mean_difference": 0.787, "mean_absolute_difference_as_percent_of_the_mean_size": 38.1, "mean_absolute_difference_in_changes_between_members_as_percent_of_their_mean_size": 51.4}, "HSE06-D3 against r²SCAN+rVV10": {"on_each_member's_sign": {"agree": 3, "disagree": 0}, "on_each_pair's_order": {"agree": 3, "disagree": 0}, "mean_difference": 0.12, "mean_absolute_difference_as_percent_of_the_mean_size": 5.8, "mean_absolute_difference_in_changes_between_members_as_percent_of_their_mean_size": 40.0}, "ωB97M-V against r²SCAN+rVV10": {"on_each_member's_sign": {"agree": 3, "disagree": 0}, "on_each_pair's_order": {"agree": 3, "disagree": 0}, "mean_difference": -0.0133, "mean_absolute_difference_as_percent_of_the_mean_size": 1.9, "mean_absolute_difference_in_changes_between_members_as_percent_of_their_mean_size": 28.6}}}]}